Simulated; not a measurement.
{"formula": "YCu3S3", "space_group": "P-31m", "property": "phonon spectrum", "method": {"name": "harmonic phonons by finite displacements in r²SCAN", "program": "The DFT code for the forces and phonopy 4.13 for the interpolation, with our own scripts for the force constants and sums", "known_error": "In our tests of r²SCAN on insulators without moments, the highest optical frequency at Γ, without any longitudinal shift, was typically 1.3% from the measured one (91 crystals) and the entropy at 298 K 1.2% (62), with nine in ten within about 6 and 4%, but one soft polar mode was 30% too low."}, "notes": ["The force constants are from frozen waves at 4 distinct wavevectors, on a superlattice that is at least 12 Å across.", "The LO–TO splitting is from Born charges and ε∞ found by perturbation theory with r²SCAN.", "The sums over the modes are given whether or not the crystal survives to each temperature, and leave out anharmonicity and thermal expansion.", "An instability between the calculated wavevectors could be missed, as could a weak one to a uniform strain.", "The Debye temperature is that of a Debye spectrum with the same mean frequency, and can lie far from the usual one, which rests on the sound waves.", "The dispersion's lines are in the reciprocal axes of the conventional cell, and run from Γ up to the wave that doubles the primitive cell. A point with * is interpolated, which is least sure for the lowest branches, and can make a real mode imaginary. At ζ = 0 the longitudinal modes have their shift for that direction.", "The remaining notes are on the crystal's structure and ground state.", "r²SCAN puts Cu's and Ag's filled d levels too high, so such a compound's gap is typically 0.6 to 1.1 eV too narrow, and can close."], "values": {"has_imaginary_modes": false, "highest_frequency_cm-1": 339, "optical_frequencies_at_gamma_cm-1": [77, 77, 79, 79, 87, 87, 97, 98, 98, 102, 102, 102, 108, 109, 109, 116, 116, 123, 153, 159, 159, 211, 224, 224, 248, 248, 254, 254, 267, 267, 271, 281, 298, 298, 301, 312, 312, 323, 339], "frequencies_at_zone_boundary_cm-1": {"A": [44, 44, 65, 65, 76, 76, 90, 90, 94, 94, 96, 96, 100, 100, 101, 108, 112, 112, 123, 127, 127, 157, 157, 162, 222, 222, 242, 248, 248, 251, 251, 261, 261, 276, 286, 299, 299, 315, 315, 320, 324, 336], "M": [52, 59, 68, 78, 78, 80, 82, 88, 88, 89, 95, 97, 98, 99, 103, 104, 110, 111, 114, 135, 140, 151, 152, 162, 220, 224, 241, 244, 255, 262, 264, 271, 273, 274, 284, 289, 299, 302, 311, 313, 319, 332], "L": [70, 71, 73, 74, 76, 77, 80, 82, 87, 87, 89, 97, 101, 101, 102, 104, 108, 114, 116, 130, 139, 150, 150, 162, 225, 231, 233, 251, 252, 257, 258, 266, 271, 274, 275, 286, 288, 307, 308, 317, 322, 330]}, "dispersion_cm-1": {"(ζ, 0, 0)": {"ζ = 0": [0, 0, 0, 77, 77, 79, 79, 87, 87, 97, 97, 97, 102, 102, 104, 109, 109, 109, 116, 117, 123, 153, 159, 159, 211, 224, 242, 248, 248, 254, 267, 267, 271, 281, 292, 298, 298, 301, 312, 315, 323, 339], "ζ = 1/4*": [31, 42, 69, 75, 77, 80, 83, 83, 85, 92, 96, 98, 99, 100, 103, 107, 109, 111, 113, 123, 131, 156, 157, 160, 211, 230, 241, 246, 255, 255, 264, 268, 274, 275, 290, 291, 298, 301, 311, 314, 323, 335], "ζ = 1/2": [52, 59, 68, 78, 78, 80, 82, 88, 88, 89, 95, 97, 98, 99, 103, 104, 110, 111, 114, 135, 140, 151, 152, 162, 220, 224, 241, 244, 255, 262, 264, 271, 273, 274, 284, 289, 299, 302, 311, 313, 319, 332]}, "(ζ, ζ, 0)": {"ζ = 0": [0, 0, 0, 77, 77, 79, 79, 87, 87, 97, 97, 97, 102, 102, 104, 109, 109, 109, 116, 117, 123, 153, 159, 159, 211, 224, 242, 248, 248, 254, 267, 267, 271, 281, 292, 298, 298, 301, 312, 315, 323, 339], "ζ = 1/3*": [62, 62, 69, 69, 71, 82, 83, 84, 84, 92, 92, 98, 102, 102, 102, 104, 104, 114, 116, 141, 141, 148, 148, 167, 225, 225, 234, 253, 253, 262, 262, 265, 267, 280, 285, 293, 293, 308, 308, 321, 322, 322], "ζ = 1/2": [52, 59, 68, 78, 78, 80, 82, 88, 88, 89, 95, 97, 98, 99, 103, 104, 110, 111, 114, 135, 140, 151, 152, 162, 220, 224, 241, 244, 255, 262, 264, 271, 273, 274, 284, 289, 299, 302, 311, 313, 319, 332]}, "(0, 0, ζ)": {"ζ = 0": [0, 0, 0, 77, 77, 79, 79, 87, 88, 97, 97, 97, 102, 102, 102, 109, 109, 109, 116, 116, 123, 155, 159, 159, 224, 224, 248, 248, 248, 254, 254, 267, 267, 281, 298, 298, 301, 307, 312, 312, 323, 339], "ζ = 1/4*": [29, 29, 66, 72, 72, 78, 78, 88, 89, 94, 94, 97, 102, 102, 102, 108, 111, 111, 122, 122, 123, 157, 158, 158, 223, 223, 247, 247, 247, 254, 254, 264, 264, 278, 294, 298, 298, 307, 313, 313, 332, 334], "ζ = 1/2": [44, 44, 65, 65, 76, 76, 90, 90, 94, 94, 96, 96, 100, 100, 101, 108, 112, 112, 123, 127, 127, 157, 157, 162, 222, 222, 242, 248, 248, 251, 251, 261, 261, 276, 286, 299, 299, 315, 315, 320, 324, 336]}}, "density_of_states": {"bin_width_cm-1": 20, "percent_of_modes": [0, 1, 2, 11, 17, 14, 5, 5, 2, 0, 1, 6, 8, 10, 6, 8, 4]}, "mean_frequency_cm-1": 176, "mean_frequency_by_element_cm-1": {"Y": 146, "Cu": 105, "S": 257}, "debye_temperature_of_the_mean_frequency_K": 338, "widest_gap_cm-1": 41, "branch_groups": [{"branches": 24, "range_cm-1": [0, 169], "kinetic_energy_percent": {"Cu": 69, "Y": 22}}, {"branches": 18, "range_cm-1": [210, 339], "kinetic_energy_percent": {"S": 88}}], "zero_point_energy_meV_per_atom": 32.7, "vibrational_free_energy_meV_per_atom": {"50 K": 32, "100 K": 28, "200 K": 9, "298 K": -21, "600 K": -156, "1000 K": -394}, "vibrational_entropy_J_per_K_mol_atoms": {"50 K": 4.0, "100 K": 11.9, "200 K": 24.8, "298 K": 33.7, "600 K": 50.5, "1000 K": 63.1}, "isochoric_heat_capacity_J_per_K_mol_atoms": {"50 K": 7.8, "100 K": 15.3, "200 K": 21.4, "298 K": 23.2, "600 K": 24.5, "1000 K": 24.8}, "isochoric_specific_heat_at_298_K_J_per_g_K": 0.432, "mean_on_site_force_constant_N_per_m": {"Y": 128, "Cu": 50, "S": 133}, "rms_displacement_along_one_axis_at_298_K_Å": {"Y": 0.083, "Cu": 0.122, "S": 0.088}, "rms_displacement_along_one_axis_at_0_K_Å": {"Y": 0.039, "Cu": 0.054, "S": 0.049}, "rms_displacement_by_axis_at_298_K_Å": {"Y": {"c": 0.083, "perpendicular to c": 0.082}, "Cu": {"c": 0.125, "perpendicular to c": 0.121}, "S": {"c": 0.09, "perpendicular to c": 0.087}}}, "structure": {"cell": {"a": 6.649, "c": 6.37}, "sites": [["Y", "2c", "1/3", "2/3", 0], ["Cu", "6k", 0.3399, 0, 0.3704], ["S", "6k", 0.3308, 0, 0.7475]], "relaxed_in": "r²SCAN", "starting_structure": "a guess, made by putting other elements into another crystal's structure, and relaxing or resizing it with learned potentials"}, "ground_state": {"method": "r²SCAN", "program": "dft", "energy_above_hull_meV_per_atom": 0, "magnetic_order": "none"}, "notes_on_the_results": {"notes": ["The optical frequencies at Γ are without the shift of the longitudinal modes, which takes none above the highest.", "The zone's boundary is listed only where a wave doubles the cell. The softest mode there has 52% of its kinetic energy on Cu, 26% on Y and 22% on S, and moves the atoms mostly perpendicular to c."]}, "run_times": {"this_property": ["r²SCAN single point (14 atoms, 192 k-points): 18 s on 4 vCPUs (AMD EPYC).", "r²SCAN single point, 39 runs: from 16 s (14 atoms, 192 k-points) to 52 s (28 atoms, 96 k-points) on 16 vCPUs, summing to 23 min.", "r²SCAN DFPT permittivity and Born charges with their ground state (14 atoms, 80 k-points, further k-points of its own for the field's response): 28 s on 16 vCPUs (AMD EPYC).", "phonopy, phonon spectrum and thermal properties from given force constants (14 atoms): 8 s on 4 vCPUs (Intel Xeon).", "phonopy, phonon density of states from given force constants (14 atoms): 4 s on 4 vCPUs (Intel Xeon).", "phonopy, phonon dispersion from given force constants (14 atoms): 1 s on 4 vCPUs (Intel Xeon).", "Together these used 6.4 vCPU-hours."]}}